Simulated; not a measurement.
{"property": "nucleation of a metal on a surface: a small cluster, flat against heaped", "metal": "Ru", "atoms": 6, "substrate": "bare ZrN(100)", "series": ["Ru clusters on bare ZrN(100), by the number of atoms", "Clusters of 6 atoms on bare ZrN(100), by the metal", "Clusters of 6 Ru atoms, by the substrate"], "slab": "The slab was cut from the bulk crystal, with 4 atomic layers. The lowest 2 are held at the bulk's places. Its cell has 104 atoms. ", "method": "Plane-wave PAW DFT, with a dipole correction, a 3×3 k-mesh and 0.15 eV of Gaussian smearing, from which the energies are extrapolated to none. r²SCAN+rVV10 (cutoff 510 eV) chose the structures. RPBE (510 eV) and PBEsol (510 eV) relaxed those again wherever they give a value, with no wider search. All are on r²SCAN+rVV10's lattice. In the DFT code each final energy had a search for lower electronic states with collinear spins, which doesn't try every magnetic order. There is no spin–orbit, zero-point or thermal term, and no vibrations were calculated. The free atom is in each method's lowest state, which needn't be the real atom's.", "search": "The learned potentials PET-MAD-S v1.6.0 and PET-OMat-S v1.0.0 (with D3) and a third one relaxed 510 random, grown and altered starts, and any that split or came within 4.3 Å of its periodic image was dropped. r²SCAN+rVV10 at 450 eV on a 2×2 k-mesh shifted off Γ began to relax 23 of their low structures, and went on with 8, of which 3 had the full settings. A potential also chose some of the relaxations' steps, but every structure here ends on DFT's own forces (at most 0.06 eV/Å, or 0.08 in the other relaxed methods).", "definitions": "A cluster is heaped if an atom sits on top of others, or stands over 1.2 Å above one and clearly further from the slab, so an upright one counts. Any other is called flat, and can be tilted, puckered or even three-dimensional. Either may be a saddle. One under which a bond of the slab has parted counts apart, as reacted. Reactions, alloying and defects weren't searched for. But for their difference, the energies are of the lower of flat and heaped, and a positive binding is a gain.", "known_errors": "This method missed our own marks against measurements. In r²SCAN+rVV10, dimers' binding on metals had a median error of 47% (0.09 eV; always guessing the measured median gives 34%), too strong in 6 of 14, with the right sign in 10 of 11 changes over 0.1 eV. Lone atoms' binding, nearly all on metals, had a median error of 26% (0.53 eV; always guessing the measured median gives 15%), too strong in 21 of 26, with the right sign in 48 of 62 changes over 0.1 eV. Whether the flat cluster of six is the lower gave the observed wetting in 50 of 59 pairs, and wrongly said 'wets' in 9 and 'does not wet' in 0, while guessing that metals alone are wetted gets 50. No nitride, silica or passivated face was among these. A search of twice the effort from another seed, on 25 random pairs of this sort, ended over 0.1 eV lower for 8 of 129 structures and as much higher for 1 (by at most 1.2 eV, or 11% of that one's binding against free atoms). It found 6 forms that the first hadn't, and missed 3. With a denser mesh (and a metal one layer thicker) or a wider sheet, the binding per atom of 12 clusters of four against free atoms moved by at most 0.09 eV (2%). Heaped less flat moved by at most 0.11 eV (10% of its mean size), but for one case whose new search missed the lowest heap, by 2.0 eV.", "doubts": ["Some of these results are doubtful; see the notes after them."], "note": "Its flat form's atoms differ in height by 1.1 Å, so that form isn't a level layer.", "energies_eV": {"heaped less flat, for the whole cluster (positive if flat is lower)": {"r²SCAN+rVV10": -1.01, "RPBE": -0.97, "PBEsol": -1.07}, "binding per atom, against lone adatoms": {"r²SCAN+rVV10": 0.67, "RPBE": 0.62, "PBEsol": 0.79}, "binding of the last atom, against a lone adatom": {"r²SCAN+rVV10": 0.47, "RPBE": 0.42, "PBEsol": 0.64}, "energy per atom over the bulk metal": {"r²SCAN+rVV10": 1.47, "RPBE": 1.38, "PBEsol": 1.61}, "binding per atom, against free atoms": {"r²SCAN+rVV10": 5.2, "RPBE": 4.59, "PBEsol": 6.15}, "binding against two clusters, of 4 and 2 atoms": {"r²SCAN+rVV10": 1.42, "RPBE": 1.44, "PBEsol": 1.86}, "binding against two clusters, of 3 and 3 atoms": {"r²SCAN+rVV10": 1.21, "RPBE": 1.23, "PBEsol": 1.46}}, "agreement_on_the_sign": {"heaped less flat, for the whole cluster (positive if flat is lower)": "all 3 methods agree", "binding per atom, against lone adatoms": "all 3 methods agree"}, "structures_in_r²SCAN+rVV10": {"surface_cell_ang": [[11.67, 0.0], [0.0, 11.67]], "flat": {"shape": "three-dimensional", "raised_atoms": 0, "distances_between_neighbours_ang": [2.36, 2.39, 2.57, 2.57, 2.57, 2.89], "each_atom's_nearest_in_the_slab_ang": ["N 1.96", "N 2.00", "N 1.99", "N 1.97", "Zr 2.88", "N 2.00"], "heights_over_the_clean_slab's_highest_atom_but_H_ang": [1.71, 1.77, 1.77, 1.72, 2.84, 1.75], "largest_move_of_a_slab_atom_but_H_ang": 0.24, "bader_charge_e": -2.68, "atoms'_Hirshfeld_moments_muB": [-0.2, 0.1, 0.1, 0.0, 1.4, 0.5], "moment_of_the_cell_muB": 1.8, "work_function_eV": 3.93, "binding_within_the_cluster_lifted_off_and_frozen_eV": 11.98, "binding_of_that_frozen_cluster_to_the_slab_eV": 18.24, "distance_to_its_periodic_image_ang": 5.3, "atoms_from_its_middle_ang": ["Ru -3.15 2.98 -0.22", "Ru -1.08 1.45 -0.16", "Ru 2.08 -0.77 -0.16", "Ru 4.31 -2.05 -0.21", "Ru -0.01 -0.36 0.92", "Ru -2.16 -1.24 -0.18"], "nearest_slab_atoms_ang": ["N -3.44 3.07 -2.15", "N 4.68 -2.35 -2.12", "N 1.95 -0.51 -2.13", "N -2.59 -1.44 -2.12", "N -0.72 1.27 -2.12", "Zr -0.28 -1.05 -1.87", "Zr 4.23 -0.04 -1.90", "Zr 2.41 -2.83 -1.92", "Zr -1.16 3.58 -1.90", "Zr -3.04 0.79 -1.90", "Zr -2.08 -3.65 -1.91", "Zr -3.87 5.30 -1.95", "Zr 1.50 1.73 -1.83", "Zr 6.88 -1.91 -1.88", "Zr -5.67 2.64 -1.98", "Zr 5.10 -4.61 -1.99"]}, "heaped": {"shape": "three-dimensional", "raised_atoms": 1, "distances_between_neighbours_ang": [2.47, 2.47, 2.49, 2.52, 2.64, 2.68, 2.7, 2.72, 2.77], "each_atom's_nearest_in_the_slab_ang": ["N 2.05", "N 2.04", "Zr 3.48", "N 2.04", "N 2.01", "N 2.04"], "heights_over_the_clean_slab's_highest_atom_but_H_ang": [1.82, 1.78, 3.38, 1.77, 1.74, 1.79], "largest_move_of_a_slab_atom_but_H_ang": 0.22, "bader_charge_e": -2.19, "atoms'_Hirshfeld_moments_muB": [0.6, 0.7, 1.1, 0.4, 0.4, 0.6], "moment_of_the_cell_muB": 3.2, "work_function_eV": 3.85, "binding_within_the_cluster_lifted_off_and_frozen_eV": 14.96, "binding_of_that_frozen_cluster_to_the_slab_eV": 16.26, "distance_to_its_periodic_image_ang": 5.5, "atoms_from_its_middle_ang": ["Ru -1.20 -0.42 -0.23", "Ru 0.45 1.69 -0.26", "Ru 0.70 -0.21 1.34", "Ru 1.06 -2.04 -0.28", "Ru -3.63 0.80 -0.31", "Ru 2.61 0.18 -0.26"], "nearest_slab_atoms_ang": ["N -4.16 1.18 -2.20", "N 1.26 -2.47 -2.26", "N 3.11 0.26 -2.24", "N 0.35 2.10 -2.26", "N -1.46 -0.67 -2.25", "Zr -3.69 -1.12 -2.01", "Zr -1.90 1.66 -2.03", "Zr 0.80 -0.19 -2.14", "Zr -0.98 -2.92 -2.00", "Zr 2.61 2.52 -1.99", "Zr 3.51 -2.01 -2.01", "Zr -0.08 4.30 -2.07", "Zr -6.38 0.70 -1.98", "Zr 1.71 -4.67 -2.06", "Zr -4.59 3.42 -2.10"]}}, "lone_adatom": {"binding_against_the_free_atom_eV": {"r²SCAN+rVV10": 4.54, "RPBE": 3.98, "PBEsol": 5.37}, "in_r²SCAN+rVV10": {"each_atom's_nearest_in_the_slab_ang": ["N 1.93"], "heights_over_the_clean_slab's_highest_atom_but_H_ang": [1.65], "largest_move_of_a_slab_atom_but_H_ang": 0.29, "bader_charge_e": -0.79, "atoms'_Hirshfeld_moments_muB": [0.0], "moment_of_the_cell_muB": 0.0, "work_function_eV": 2.52}}, "free_atom's_unpaired_electrons": {"r²SCAN+rVV10": 4.0, "RPBE": 4.0, "PBEsol": 4.0}, "bulk_metal_cohesive_energy_eV": {"r²SCAN+rVV10": 6.67, "RPBE": 5.98, "PBEsol": 7.77}, "clean_slab_in_r²SCAN+rVV10": {"work_function_eV": 2.29}, "other_runs": "Those of the lone adatom, the clean slab and the other references are in this pair's record of two atoms, and each smaller cluster's in its own.", "notes_on_the_results": {"doubts": ["The program questioned the state or energy of the heaped cluster of 5 in RPBE (density_in_vacuum) and the heaped cluster in RPBE (density_in_vacuum)."]}, "run_times": ["relaxations with a learned potential, and not DFT, 5 runs (110 atoms): 1 to 23 s each on one shared H100.", "search for a cluster's structures on the learned potential PET-MAD-S v1.6.0 (110 atoms): 469 s on 8 vCPUs (Intel Xeon).", "search for a cluster's structures on the learned potential PET-OMat-S v1.0.0 (110 atoms): 387 s on 8 vCPUs (AMD EPYC).", "r²SCAN+rVV10 points of a first look at a cluster, in the DFT code, 9 runs (110 atoms): 165 to 516 s each on 16 vCPUs (AMD EPYC, Intel Xeon).", "r²SCAN+rVV10 points of a first look at a cluster (first steps chosen on PET-MAD-S v1.6.0, corrected to them), in the DFT code, 7 runs (110 atoms): 137 to 496 s each on 16 vCPUs (AMD EPYC, Intel Xeon).", "r²SCAN+rVV10 points of a first look at a cluster (first steps chosen on PET-OMat-S v1.0.0, corrected to them), in the DFT code, 7 runs (110 atoms): 139 to 434 s each on 16 vCPUs (AMD EPYC, Intel Xeon).", "r²SCAN+rVV10 points that relax a cluster (first steps chosen on PET-MAD-S v1.6.0, corrected to them), in the DFT code, 2 runs (110 atoms): 287 to 825 s each on 16 vCPUs (AMD EPYC).", "r²SCAN+rVV10 points that relax a cluster (first steps chosen on PET-OMat-S v1.0.0, corrected to them), in the DFT code, 3 runs (110 atoms): 236 to 997 s each on 16 vCPUs (AMD EPYC, Intel Xeon).", "r²SCAN+rVV10 points that relax a cluster, with the search for lower states (first steps chosen on PET-MAD-S v1.6.0, corrected to them), in the DFT code (110 atoms): 1,365 s on 32 vCPUs (AMD EPYC).", "r²SCAN+rVV10 points that relax a cluster, with the search for lower states (first steps chosen on PET-OMat-S v1.0.0, corrected to them), in the DFT code (110 atoms): 1,867 s on 32 vCPUs (AMD EPYC).", "r²SCAN+rVV10 points that relax a cluster, with the search for lower states, in the DFT code (110 atoms): 1,453 s on 32 vCPUs (AMD EPYC).", "RPBE points that relax a cluster, with the search for lower states (first steps chosen on PET-MAD-S v1.6.0, corrected to them), in the DFT code (110 atoms): 1,269 s on 32 vCPUs (AMD EPYC).", "PBEsol points that relax a cluster, with the search for lower states (first steps chosen on PET-MAD-S v1.6.0, corrected to them), in the DFT code (110 atoms): 1,092 s on 32 vCPUs (AMD EPYC).", "r²SCAN+rVV10 single points of a cluster lifted off its slab, with the search for lower states, in the DFT code, 2 runs (6 atoms): 1,487 to 3,027 s each on 8 vCPUs (AMD EPYC, Intel Xeon).", "RPBE points that relax a cluster, with the search for lower states, in the DFT code (110 atoms): 962 s on 32 vCPUs (AMD EPYC).", "PBEsol points that relax a cluster, with the search for lower states, in the DFT code (110 atoms): 943 s on 32 vCPUs (AMD EPYC)."]}